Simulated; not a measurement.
{"material": "Pm-3n Nb₃Pt(100) on F-43m BeTe(110)", "family": "metals on semiconductors and insulators", "design": {"substrate": "BeTe", "film": "Nb3Pt", "fit": 1}, "method": "One abrupt interface between two stoichiometric slabs in vacuum, at 0 K, with the film strained to the substrate. Indices are on the axes of each space group's standard setting. Each crystal was relaxed beforehand in r²SCAN+rVV10 in VASP. The learned potential PET-MAD ranked its faces and endings, and with D3 chose the arrangement, and but for magnetic metals and some other magnets set the film's thinning and inner displacements and each slab's far face, which DFT holds as they are. r²SCAN+rVV10 in our DFT code (PAW, 480 eV, dipole correction) relaxed up to 6 Å on each side of the interface, and the same atoms of each slab alone, for up to three pairs of endings. The values are those of the pair with the highest work of separation less the cost of its two cuts, which is the potential's less what the bare slabs gain in DFT. Band edges are those of the unstrained bulk crystals in HSE06, plus any spin–orbit shift from r²SCAN in VASP, lined up by the atoms' potentials in each slab's middle, and followed to the interface along any field there.", "check_against_measurements": {"summary": "The barriers were compared with published measurements on 249 pairs, whatever face was measured and with a pair's two barriers related by its measured gap, and were 0.45 eV off for electrons and 0.53 for holes (root mean square), with the largest misses on wide gaps. Their differences between two substrates under one metal beat predicting none, though for electrons only narrowly without the gaps of over 5 eV, but those between two metals on one substrate didn't: they were 0.44 eV off against 0.38, though 70% of those measured at 0.2 eV or more had the right sign. The works were compared with those of 62 pairs, mostly from liquid drops on ceramics or glass and then raised by 28% (the median by which the solid metals' calculated surface energies exceed their liquids' measured surface tensions), and were 0.76 J/m² too high on average, most of all on nitrides, SiC and diamond, and their differences were worse than predicting none (1.04 against 0.54 J/m²). The dipole is unchecked. Where two metals' barriers were calculated to differ by 0.65 eV or more, the measured difference was typically a third of that, so a ranking of metals is the calculation's, and may not hold in real contacts. The 25 electron barriers that were calculated at 0.6 eV or less, with 1.5 eV or more for holes, were 0.5 eV too low on average. About a fifth of the library was added after this comparison: most of its magnets, ordered alloys and semimetals, every crystal of over 24 atoms, and those with Pr, Nd or a noble gas. Eleven electron barriers with those metals, seven of them Cr's, were then 0.77 eV off, or 0.43 without Cr on BN, which was 2.2 eV too low. Three more were stopped unfinished.", "properties": {"electron barrier": {"bar": "missed, with an error in a change of substrate of 0.63 eV, against a bar of 0.40 and 1.31 for predicting no change", "least_change_taken_as_resolved": "0.65 eV"}, "hole barrier": {"bar": "missed, with an error in a change of substrate of 0.80 eV, against a bar of 0.40 and 1.71 for predicting no change", "least_change_taken_as_resolved": "0.8 eV"}}, "failed": {"a barrier's change between two metals on one substrate": "an error of 0.44 eV, against a bar of 0.40 and 0.38 for predicting no change", "work of separation": "an error in a change of 1.04 J/m², against a bar of 0.45 and 0.54 for predicting no change"}}, "known_limit": "Against measurements of liquid metals on crystals with a gap, this method's works of separation did worse than predicting no change. They are those of ideal, clean faces, and can be many times the measured ones, above all on diamond, SiC and nitrides. Our DFT code often warns that a k-mesh, which is shifted off Γ, lacks the crystal's symmetry. For 107 bulk crystals with that warning, the HSE06 gaps were within 0.1 eV of VASP's. Its effect on the slabs is untested.", "warnings": ["Nothing tests how far the two crystals would react in time, or whether this interface could be grown. Other faces, endings or oxygen contents can give very different values."], "caution": "Some of these results are doubtful; see the notes after them.", "substrate": {"formula": "BeTe", "space_group": "F-43m", "lattice_lengths_A": [5.645, 5.645, 5.645], "face": "(110)", "cells_in_the_ending": 1, "outer_planes_before_relaxing": "BeTe, BeTe at 2.0 Å", "on_the_relaxed_bare_face": "each element's outermost atom lies at a depth of 0.0 Å for Te and 0.6 Å for Be", "hse06_gap_eV": 2.38, "r2scan_rvv10_gap_without_spin_orbit_coupling_eV": 2.3, "spin_orbit_coupling_included": true, "bare_ionisation_energy_eV": 5.42, "bare_electron_affinity_eV": 3.03}, "film": {"formula": "Nb3Pt", "space_group": "Pm-3n", "lattice_lengths_A": [5.159, 5.159, 5.159], "face": "(100)", "cells_in_the_ending": 1, "outer_planes_before_relaxing": "Nb₂Pt, Nb at 1.3 Å, Nb₂Pt at 2.6 Å", "on_the_relaxed_bare_face": "each element's outermost atom lies at a depth of 0.0 Å for Nb and 0.1 Å for Pt", "note": "The lattice lengths are the unstrained crystal's, and the bare levels the strained film's.", "bare_work_function_eV": 4.46}, "fit": "5 cells of Nb₃Pt(100) on 6 of BeTe(110), with [02-1] along [001], in 135.2 Å² and 220 atoms; the film is strained by +3.8% and −2.1% in the plane and −0.3% along its normal", "values": {"electron_barrier_eV": 1.32, "hole_barrier_eV": 1.06, "work_of_separation_J_per_m2": 1.79, "shortest_distance_across_A": 2.3, "interface_dipole_eV": 0.1}, "standard_errors": {}, "definitions": {"electron_barrier_eV": "The substrate's conduction edge less the Fermi level.", "hole_barrier_eV": "The Fermi level less the substrate's valence edge.", "work_of_separation_J_per_m2": "The energy to part the interface into two relaxed slabs, with the film still strained.", "shortest_distance_across_A": "The shortest distance between an atom of the substrate and one of the film.", "interface_dipole_eV": "How far joining raises the film's levels against the substrate's, from where a common vacuum level puts them."}, "search": ["the learned potential PET-MAD, with D3's dispersion, relaxed 32 placings of 2 pairs of endings, and has a work of separation of 1.92 J/m² for this one", "BeTe ends, before relaxing and in one cell of its face, in BeTe, BeTe at 2.0 Å", "Nb₃Pt ends, before relaxing and in one cell of its face, in Nb₂Pt, Nb at 1.3 Å, Nb₂Pt at 2.6 Å"], "other_endings": ["in the same DFT with Nb₃Pt ending in Nb, Nb₂Pt at 1.3 Å, Nb at 2.6 Å, which ranks 0.09 J/m² behind: electron barrier 1.09 eV, hole barrier 1.29 eV, dipole −0.22 eV and work of separation 1.72 J/m², with a bare work function of 3.91 eV for Nb₃Pt and Pt–Be nearest across (its joined cell's furthest atom, of Be, moved 2.43 Å; less sure, for a rearranged joined cell)"], "bonding": "shortest distance across 2.30 Å (Pt–Be, the film's atom first); contacts within 1.17 times their covalent radii and 0.7 Å of both atoms' shortest: Pt–Be 3.7 per nm² at 2.30–2.56 Å, Nb–Be 8.1 per nm² at 2.45–3.03 Å, Pt–Te 2.2 per nm² at 2.67–2.75 Å, Nb–Te 9.6 per nm² at 2.73–3.16 Å", "structure": {"cell_A": [[0.0, 11.29, 0.0], [-11.975, 0.0, 0.0], [0.0, 0.0, 44.8]], "symbols": "Be Te Be Te Be Te Be Te Be Te Be Te Be Te Be Te Be Te Be Te Be Te Be Te Be Te Be Te Be Te Be Te Be Te Be Te Be Te Be Te Be Te Be Te Be Te Be Te Be Te Be Te Be Te Be Te Be Te Be Te Be Te Be Te Be Te Be Te Be Te Be Te Be Te Be Te Be Te Be Te Be Te Be Te Be Te Be Te Be Te Be Te Be Te Be Te Be Te Be Te Be Te Be Te Be Te Be Te Be Te Be Te Be Te Be Te Be Te Be Te Nb Nb Nb Pt Nb Nb Nb Pt Nb Nb Nb Pt Nb Nb Nb Pt Nb Nb Nb Pt Nb Nb Nb Pt Nb Nb Nb Pt Nb Nb Nb Pt Nb Nb Nb Pt Nb Nb Nb Pt Nb Nb Nb Pt Nb Nb Nb Pt Nb Nb Nb Pt Nb Nb Nb Pt Nb Nb Nb Pt Nb Nb Nb Pt Nb Nb Nb Pt Nb Nb Nb Pt Nb Nb Nb Pt Nb Nb Nb Pt Nb Nb Nb Pt Nb Nb Nb Pt Nb Nb Nb Pt Nb Nb Nb Pt Nb Nb Nb Pt", "substrate_atoms": 120, "positions_from_the_learned_potential_A": [[-5.98, 2.41, 7.37], [-7.98, 1.3, 6.73], [-7.98, 0.01, 8.81], [-5.98, 4.24, 8.9], [-5.99, 2.81, 10.89], [-7.98, 1.4, 10.86], [-7.98, 0.0, 12.86], [-5.99, 4.23, 12.86], [-5.99, 2.82, 14.85], [-7.98, 1.41, 14.85], [-7.98, 0.0, 16.85], [-5.99, 4.23, 16.85], [-5.99, 2.82, 18.84], [-7.98, 1.41, 18.84], [-8.0, 0.04, 20.84], [-5.99, 4.26, 20.76], [-5.98, 2.86, 22.68], [-7.99, 1.47, 22.84], [-8.11, 0.41, 25.08], [-5.93, 4.49, 24.5], [-5.98, 8.06, 7.37], [-7.98, 6.95, 6.73], [-7.98, 5.66, 8.81], [-5.98, 9.88, 8.9], [-5.99, 8.46, 10.89], [-7.98, 7.04, 10.86], [-7.98, 5.64, 12.86], [-5.99, 9.88, 12.86], [-5.99, 8.47, 14.85], [-7.98, 7.06, 14.85], [-7.98, 5.64, 16.85], [-5.99, 9.88, 16.85], [-5.99, 8.47, 18.84], [-7.98, 7.06, 18.84], [-7.98, 5.65, 20.85], [-6.01, 9.94, 20.77], [-6.03, 8.5, 22.65], [-7.97, 7.07, 22.88], [-7.51, 6.23, 25.25], [-5.84, 10.12, 24.56], [-1.99, 2.41, 7.37], [-3.99, 1.3, 6.73], [-3.99, 0.01, 8.81], [-1.99, 4.24, 8.9], [-1.99, 2.81, 10.89], [-3.99, 1.4, 10.86], [-3.99, 0.0, 12.86], [-2.0, 4.23, 12.86], [-2.0, 2.82, 14.85], [-3.99, 1.41, 14.85], [-3.99, 0.0, 16.85], [-2.0, 4.23, 16.85], [-2.0, 2.82, 18.84], [-3.99, 1.41, 18.84], [-4.0, 0.03, 20.89], [-1.98, 4.24, 20.8], [-2.02, 2.71, 22.65], [-4.01, 1.46, 22.94], [-4.35, 1.25, 25.58], [-2.16, 4.18, 24.56], [-1.99, 8.06, 7.37], [-3.99, 6.95, 6.73], [-3.99, 5.66, 8.81], [-1.99, 9.88, 8.9], [-1.99, 8.46, 10.89], [-3.99, 7.04, 10.86], [-3.99, 5.64, 12.86], [-2.0, 9.88, 12.86], [-2.0, 8.47, 14.85], [-3.99, 7.06, 14.85], [-3.99, 5.64, 16.85], [-2.0, 9.88, 16.85], [-2.0, 8.47, 18.84], [-3.99, 7.06, 18.84], [-3.99, 5.63, 20.79], [-2.0, 9.9, 20.86], [-1.95, 8.37, 22.72], [-4.01, 7.14, 22.72], [-4.08, 6.08, 24.86], [-2.05, 9.31, 24.99], [-9.97, 2.41, 7.37], [-11.97, 1.3, 6.73], [-11.97, 0.01, 8.81], [-9.98, 4.24, 8.9], [-9.98, 2.81, 10.89], [-11.97, 1.4, 10.86], [0.0, 0.0, 12.86], [-9.98, 4.23, 12.86], [-9.98, 2.82, 14.85], [-11.97, 1.41, 14.85], [-11.97, 0.0, 16.85], [-9.98, 4.23, 16.85], [-9.98, 2.82, 18.84], [0.0, 1.41, 18.84], [-0.0, 11.28, 20.82], [-9.99, 4.23, 20.85], [-10.03, 2.71, 22.72], [-0.04, 1.28, 22.92], [-0.11, 10.82, 24.82], [-10.27, 3.82, 24.95], [-9.97, 8.06, 7.37], [-11.97, 6.95, 6.73], [-11.97, 5.66, 8.81], [-9.98, 9.88, 8.9], [-9.98, 8.46, 10.89], [-11.97, 7.04, 10.86], [0.0, 5.64, 12.86], [-9.98, 9.88, 12.86], [-9.98, 8.47, 14.85], [-11.97, 7.06, 14.85], [-11.97, 5.64, 16.85], [-9.98, 9.88, 16.85], [-9.98, 8.47, 18.84], [0.0, 7.06, 18.84], [-11.95, 5.64, 20.82], [-9.98, 9.89, 20.82], [-9.96, 8.4, 22.7], [-11.92, 6.99, 22.89], [-0.14, 5.41, 24.83], [-9.72, 9.84, 24.71], [-11.32, 3.91, 38.07], [-11.27, 1.1, 36.86], [-8.92, 2.23, 36.86], [-1.72, 2.79, 36.97], [-11.29, 3.92, 35.65], [-1.11, 1.66, 34.41], [-11.89, 10.7, 34.41], [-10.09, 1.66, 34.36], [-11.29, 3.92, 33.06], [-11.28, 1.11, 31.82], [-8.88, 2.22, 31.82], [-1.7, 2.79, 31.82], [-11.28, 3.93, 30.48], [-1.02, 1.72, 29.25], [-11.91, 10.72, 29.23], [-10.11, 1.66, 29.29], [-11.39, 4.02, 27.82], [-11.22, 1.23, 26.62], [-8.87, 2.31, 26.94], [-1.73, 2.78, 26.84], [-6.53, 6.17, 38.07], [-6.48, 3.35, 36.86], [-4.13, 4.49, 36.86], [-8.9, 5.04, 36.97], [-6.5, 6.17, 35.65], [-8.29, 3.92, 34.41], [-7.1, 1.66, 34.41], [-5.3, 3.92, 34.36], [-6.5, 6.18, 33.06], [-6.49, 3.36, 31.82], [-4.09, 4.48, 31.82], [-8.89, 5.05, 31.82], [-6.51, 6.18, 30.48], [-8.28, 3.91, 29.3], [-7.1, 1.6, 29.3], [-5.29, 3.91, 29.32], [-6.5, 6.06, 27.85], [-6.45, 3.18, 26.86], [-4.07, 4.26, 26.74], [-8.84, 5.14, 26.8], [-8.92, 10.68, 38.07], [-8.87, 7.87, 36.86], [-6.52, 9.01, 36.86], [-11.3, 9.56, 36.97], [-8.9, 10.69, 35.65], [-10.69, 8.43, 34.41], [-9.5, 6.18, 34.41], [-7.7, 8.44, 34.36], [-8.89, 10.7, 33.06], [-8.89, 7.88, 31.82], [-6.49, 9.0, 31.82], [-11.28, 9.57, 31.82], [-8.9, 10.69, 30.46], [-10.7, 8.44, 29.28], [-9.52, 6.16, 29.28], [-7.73, 8.4, 29.33], [-8.84, 10.74, 27.82], [-8.9, 7.94, 26.79], [-6.52, 8.83, 26.88], [-11.28, 9.67, 26.84], [-4.13, 1.65, 38.07], [-4.08, 10.13, 36.86], [-1.73, 11.26, 36.86], [-6.51, 0.53, 36.97], [-4.11, 1.66, 35.65], [-5.9, 10.69, 34.41], [-4.71, 8.44, 34.41], [-2.91, 10.7, 34.36], [-4.1, 1.67, 33.06], [-4.1, 10.14, 31.82], [-1.7, 11.26, 31.82], [-6.49, 0.54, 31.82], [-4.1, 1.65, 30.54], [-5.91, 10.66, 29.26], [-4.67, 8.46, 29.34], [-2.89, 10.71, 29.31], [-4.12, 1.61, 27.98], [-4.12, 10.09, 26.79], [-1.7, 0.14, 26.81], [-6.48, 0.5, 26.69], [-1.74, 8.42, 38.07], [-1.69, 5.61, 36.86], [-11.31, 6.75, 36.86], [-4.12, 7.3, 36.97], [-1.72, 8.43, 35.65], [-3.5, 6.18, 34.41], [-2.31, 3.92, 34.41], [-0.51, 6.18, 34.36], [-1.71, 8.44, 33.06], [-1.7, 5.62, 31.82], [-11.28, 6.74, 31.82], [-4.1, 7.31, 31.82], [-1.69, 8.46, 30.5], [-3.5, 6.17, 29.29], [-2.32, 3.94, 29.29], [-0.52, 6.2, 29.33], [-1.66, 8.49, 27.84], [-1.75, 5.79, 26.87], [-11.29, 6.83, 26.82], [-4.2, 7.2, 26.86]], "relaxed_positions_A": [[-5.98, 2.41, 7.37], [-7.98, 1.3, 6.73], [-7.98, 0.01, 8.81], [-5.98, 4.24, 8.9], [-5.99, 2.81, 10.89], [-7.98, 1.4, 10.86], [-7.98, 0.0, 12.86], [-5.99, 4.23, 12.86], [-5.99, 2.82, 14.85], [-7.98, 1.41, 14.85], [-7.98, 0.0, 16.85], [-5.99, 4.23, 16.85], [-5.99, 2.82, 18.84], [-7.98, 1.41, 18.84], [-7.99, 0.04, 20.87], [-5.99, 4.26, 20.75], [-5.96, 2.83, 22.67], [-7.97, 1.46, 22.89], [-7.85, 0.18, 25.12], [-5.9, 4.5, 24.45], [-5.98, 8.06, 7.37], [-7.98, 6.95, 6.73], [-7.98, 5.66, 8.81], [-5.98, 9.88, 8.9], [-5.99, 8.46, 10.89], [-7.98, 7.04, 10.86], [-7.98, 5.64, 12.86], [-5.99, 9.88, 12.86], [-5.99, 8.47, 14.85], [-7.98, 7.06, 14.85], [-7.98, 5.64, 16.85], [-5.99, 9.88, 16.85], [-5.99, 8.47, 18.84], [-7.98, 7.06, 18.84], [-7.98, 5.64, 20.87], [-6.0, 9.93, 20.76], [-6.0, 8.46, 22.65], [-7.96, 7.04, 22.9], [-7.5, 6.23, 25.34], [-5.88, 10.06, 24.42], [-1.99, 2.41, 7.37], [-3.99, 1.3, 6.73], [-3.99, 0.01, 8.81], [-1.99, 4.24, 8.9], [-1.99, 2.81, 10.89], [-3.99, 1.4, 10.86], [-3.99, 0.0, 12.86], [-2.0, 4.23, 12.86], [-2.0, 2.82, 14.85], [-3.99, 1.41, 14.85], [-3.99, 0.0, 16.85], [-2.0, 4.23, 16.85], [-2.0, 2.82, 18.84], [-3.99, 1.41, 18.84], [-4.0, 0.03, 20.92], [-1.97, 4.23, 20.82], [-2.01, 2.75, 22.72], [-4.0, 1.47, 22.99], [-4.43, 1.49, 25.68], [-2.09, 4.28, 24.66], [-1.99, 8.06, 7.37], [-3.99, 6.95, 6.73], [-3.99, 5.66, 8.81], [-1.99, 9.88, 8.9], [-1.99, 8.46, 10.89], [-3.99, 7.04, 10.86], [-3.99, 5.64, 12.86], [-2.0, 9.88, 12.86], [-2.0, 8.47, 14.85], [-3.99, 7.06, 14.85], [-3.99, 5.64, 16.85], [-2.0, 9.88, 16.85], [-2.0, 8.47, 18.84], [-3.99, 7.06, 18.84], [-3.97, 5.62, 20.81], [-1.99, 9.89, 20.88], [-1.93, 8.4, 22.8], [-3.97, 7.13, 22.72], [-4.11, 6.24, 24.93], [-2.07, 9.35, 25.13], [-9.97, 2.41, 7.37], [-11.97, 1.3, 6.73], [-11.97, 0.01, 8.81], [-9.98, 4.24, 8.9], [-9.98, 2.81, 10.89], [-11.97, 1.4, 10.86], [0.0, 0.0, 12.86], [-9.98, 4.23, 12.86], [-9.98, 2.82, 14.85], [-11.97, 1.41, 14.85], [-11.97, 0.0, 16.85], [-9.98, 4.23, 16.85], [-9.98, 2.82, 18.84], [0.0, 1.41, 18.84], [0.0, 11.28, 20.83], [-9.99, 4.22, 20.87], [-10.02, 2.7, 22.77], [-0.05, 1.28, 22.9], [-0.1, 11.02, 24.96], [-10.32, 3.78, 25.05], [-9.97, 8.06, 7.37], [-11.97, 6.95, 6.73], [-11.97, 5.66, 8.81], [-9.98, 9.88, 8.9], [-9.98, 8.46, 10.89], [-11.97, 7.04, 10.86], [0.0, 5.64, 12.86], [-9.98, 9.88, 12.86], [-9.98, 8.47, 14.85], [-11.97, 7.06, 14.85], [-11.97, 5.64, 16.85], [-9.98, 9.88, 16.85], [-9.98, 8.47, 18.84], [0.0, 7.06, 18.84], [-11.96, 5.64, 20.84], [-9.97, 9.88, 20.83], [-9.94, 8.39, 22.74], [-11.91, 6.99, 22.9], [-0.08, 5.56, 24.97], [-9.77, 9.82, 24.74], [-11.4, 4.11, 38.18], [-11.35, 1.3, 36.97], [-9.0, 2.44, 36.97], [-1.8, 2.99, 37.08], [-11.38, 4.12, 35.76], [-1.19, 1.86, 34.52], [-11.98, 10.9, 34.52], [-10.17, 1.87, 34.47], [-11.37, 4.13, 33.17], [-11.37, 1.31, 31.93], [-8.97, 2.43, 31.93], [-1.79, 3.0, 31.94], [-11.36, 4.13, 30.54], [-1.14, 1.92, 29.39], [-12.05, 10.89, 29.37], [-10.19, 1.9, 29.37], [-11.49, 4.3, 27.82], [-11.34, 1.43, 26.9], [-8.86, 2.35, 26.98], [-1.9, 2.91, 26.95], [-6.61, 6.37, 38.18], [-6.56, 3.56, 36.97], [-4.21, 4.69, 36.97], [-8.99, 5.25, 37.08], [-6.59, 6.38, 35.76], [-8.38, 4.12, 34.52], [-7.19, 1.87, 34.52], [-5.38, 4.12, 34.47], [-6.58, 6.38, 33.17], [-6.58, 3.57, 31.93], [-4.18, 4.68, 31.93], [-8.97, 5.25, 31.94], [-6.56, 6.38, 30.59], [-8.4, 4.12, 29.37], [-7.22, 1.85, 29.44], [-5.4, 4.09, 29.39], [-6.55, 6.3, 27.94], [-6.6, 3.51, 26.9], [-4.17, 4.51, 26.82], [-8.98, 5.34, 26.87], [-9.0, 10.89, 38.18], [-8.96, 8.07, 36.97], [-6.6, 9.21, 36.97], [-11.38, 9.76, 37.08], [-8.98, 10.89, 35.76], [-10.77, 8.64, 34.52], [-9.58, 6.38, 34.52], [-7.78, 8.64, 34.47], [-8.98, 10.9, 33.17], [-8.97, 8.08, 31.93], [-6.57, 9.2, 31.93], [-11.37, 9.77, 31.94], [-8.99, 10.91, 30.59], [-10.75, 8.65, 29.4], [-9.62, 6.37, 29.39], [-7.76, 8.61, 29.38], [-8.93, 10.9, 27.95], [-8.94, 8.05, 26.87], [-6.61, 9.1, 26.88], [-11.28, 9.93, 26.99], [-4.21, 1.85, 38.18], [-4.17, 10.33, 36.97], [-1.82, 11.47, 36.97], [-6.59, 0.73, 37.08], [-4.19, 1.86, 35.76], [-5.98, 10.89, 34.52], [-4.79, 8.64, 34.52], [-2.99, 10.9, 34.47], [-4.19, 1.87, 33.17], [-4.18, 10.34, 31.93], [-1.78, 11.46, 31.93], [-6.58, 0.74, 31.94], [-4.18, 1.86, 30.65], [-5.98, 10.86, 29.39], [-4.74, 8.67, 29.36], [-3.0, 10.94, 29.34], [-4.22, 1.87, 28.09], [-4.24, 10.29, 26.82], [-1.82, 0.3, 26.84], [-6.52, 0.76, 26.98], [-1.82, 8.63, 38.18], [-1.77, 5.82, 36.97], [-11.39, 6.95, 36.97], [-4.2, 7.51, 37.08], [-1.8, 8.63, 35.76], [-3.59, 6.38, 34.52], [-2.4, 4.12, 34.52], [-0.59, 6.38, 34.47], [-1.79, 8.64, 33.17], [-1.79, 5.83, 31.93], [-11.36, 6.94, 31.93], [-4.18, 7.51, 31.94], [-1.8, 8.66, 30.61], [-3.6, 6.36, 29.36], [-2.36, 4.17, 29.39], [-0.61, 6.41, 29.42], [-1.76, 8.66, 27.99], [-1.85, 6.03, 26.89], [-11.4, 7.09, 26.93], [-4.32, 7.43, 26.89]], "largest_force_eV_per_A": 0.035}, "notes_on_the_results": {"warnings": ["The joined cell has rearranged, moving an atom of Be in BeTe by 1.8 Å, and another search could end elsewhere.", "The crystals have begun to react or mix, and the values include that. These atoms have lost at least half of their shortest bonds to their own crystal, and are bonded to the other: 1 Be of BeTe (from Te to Nb)."]}, "run_times": ["structure search with the learned potential PET-MAD and D3 (220 atoms): 502 s on 16 vCPUs (AMD EPYC).", "r²SCAN+rVV10 potentials and edges of a bulk crystal in our DFT code (2 atoms): 4 s on 16 vCPUs (AMD EPYC).", "HSE06 band edges of a bulk crystal in our DFT code (2 atoms): 6 s on 16 vCPUs (Intel Xeon).", "r²SCAN+rVV10 relaxation of a slab in our DFT code, 5 runs (100 to 220 atoms): 78 to 2,813 s each on 16 vCPUs (AMD EPYC, Intel Xeon).", "r²SCAN+rVV10 single point of a slab in our DFT code, 2 runs (220 atoms): 395 to 558 s each on 60 vCPUs (AMD EPYC, Intel Xeon).", "r²SCAN+rVV10 single point of a slab in our DFT code, 3 runs (100 to 120 atoms): 220 to 493 s each on 16 vCPUs (Intel Xeon)."]}